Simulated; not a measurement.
{"formula": "RaSrPdF6", "space_group": "Aea2", "property": "effective masses", "method": {"name": "r²SCAN without spin–orbit coupling or phonons, as the bare bands' conductivity masses, averaged over each edge's carriers at 300 K", "program": "The DFT code and BoltzTraP2 26.3.1"}, "notes": ["A carrier's mass is the harmonic mean over directions.", "The distance to the next band is the least at one k-point, among the states within 0.1 eV of the edge.", "A density-of-states mass gives the effective density of states at 300 K, and can lie under the conductivity mass where a band isn't parabolic.", "Spin–orbit coupling on its heavy atoms can change the masses markedly.", "Values are capped at 50 mₑ. A heavier mass is only rough, and the interpolation's noise can make it far too light.", "Coordinates of k are in the reciprocal axes of the conventional cell.", "The remaining notes are on the crystal's structure and ground state.", "Nearly all the compounds of Ra from which the hull is built are copies of like elements' compounds, so a missing competing phase is likelier than usual.", "In our tests on compounds of Rh, Ir, Pd, Pt or Au with oxygen or a halogen, the gap in r²SCAN was typically 30 to 50% narrower than HSE06's, which may itself be too wide."], "caution": "Some of these results are doubtful; see the notes after them.", "values": {"electron_mass_mₑ": 27, "electron_masses_by_direction_mₑ": {"along b": 18, "along a": 18, "along c": "over 50"}, "electron_density_of_states_mass_mₑ": 23, "effective_density_of_conduction_states_at_300_K_per_cm3": 2.8e+21, "conduction_bottom_at": "zone-boundary point k = (0.5, 0.5, 0.5)", "distance_to_the_next_conduction_band_eV": 0.0, "hole_mass_mₑ": 22, "hole_masses_by_direction_mₑ": {"along b": 14, "along a": 14, "along c": "over 50"}, "hole_density_of_states_mass_mₑ": 28, "effective_density_of_valence_states_at_300_K_per_cm3": 3.7e+21, "valence_top_at": "zone-boundary point k = (0, 0, 1)", "distance_to_the_next_valence_band_eV": 0.0}, "structure": {"cell": {"a": 6.05, "b": 6.055, "c": 17.212}, "sites": [["Ra", "4a", 0, 0, 0], ["Sr", "4a", 0, 0, 0.3219], ["Pd", "4a", 0, 0, 0.6698], ["F", "8b", 0.1598, 0.1595, 0.5869], ["F", "8b", 0.1639, 0.1636, 0.7513], ["F", "8b", 0.2469, 0.2565, 0.4031]], "relaxed_in": "r²SCAN", "starting_structure": "a guess, made by putting other elements into another crystal's structure, with its cell estimated from like compounds, by learned potentials and a fit to DFT's volumes"}, "ground_state": {"method": "r²SCAN", "program": "dft", "energy_above_hull_meV_per_atom": 26, "magnetic_order": "none"}, "notes_on_the_results": {"notes": ["Electrons, whose edge lies at the zone-boundary point k = (0.5, 0.5, 0.5): 18.4 mₑ along b, 18.5 along a and 310 along c, with a harmonic mean of 26.9. Their density-of-states mass, with all bands and valleys, is 23.3 mₑ. Two bands meet at the edge, to within 5 meV.", "The valence band comes within 0.02 eV of its top at the zone-boundary point k = (0.5, 0.5, 0.5) too.", "Holes, whose edge lies at the zone-boundary point k = (0, 0, 1): 14.5 mₑ along b, 14.5 along a and 1900 along c, with a harmonic mean of 21.7. Their band comes within 0.02 eV of that edge at the zone-boundary point k = (0.5, 0.5, 0.5), where the gap counts as direct. Their density-of-states mass, with all bands and valleys, is 27.7 mₑ. At the edge's own wavevector, the next band lies 0.04 eV lower. Among the states within 0.1 eV of the edge, that vertical distance falls to zero.", "HSE06 puts a band edge in another valley, so the masses may differ from these.", "The gap of these bands, 2.13 eV, is well under HSE06's with spin–orbit coupling, 3.99, so their edges may be other states than the real ones, or have other shapes."], "on_the_method": {"known_error": "We have no test on bands as narrow as its electrons' and holes', whose masses depend strongly on the functional, and whose real carriers often hop as small polarons."}}, "run_times": {"this_property": ["r²SCAN single point with band energies, 4 runs (18 atoms, 36 k-points): from 28 s (bands at 42 k-points) to 1.7 min (bands at 320 k-points) on 16 vCPUs (Intel Xeon), summing to 4.6 min.", "r²SCAN single point with band energies (18 atoms, 36 k-points, bands at 1 k-point): 34 s on 4 vCPUs (Intel Xeon).", "BoltzTraP2, band interpolation and Boltzmann transport (18 atoms, 8 bands, 198 irreducible k-points): 4 s on 4 vCPUs (AMD EPYC).", "Together these used 76 vCPU-minutes."]}}